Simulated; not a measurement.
{"film": "amorphous In–Ga oxide (In:Ga = 1:1)", "defect": "one added Cl", "series": "Added Cl atoms in amorphous In–Ga oxide (In:Ga = 1:1), from site to site", "method": "Plane-wave PAW DFT in our DFT code, at the one k-point (¼, ¼, ¼) and at the film's own fixed lattice. r²SCAN found the structures, with the middle of a smooth cutoff at 330 eV in the searches and then at 540 eV. HSE06, DD-PBE0 and HISS are single points at those structures, at 510 eV. DD-PBE0 has 1/ε∞ = 0.275 of exact exchange, by the film's calculated ε∞, and HISS is a double range-separated hybrid. An even number of electrons was relaxed without spin, and then tested for a lower magnetic state in r²SCAN, but not in the hybrids. \"HSE06, relaxed\" is no single point, but has each structure converged again in HSE06. At each charge DFT relaxed starting structures about the site. Where a first round of those gave a form of the wanted sort, with an even number of electrons, a learned potential proposed more. The lowest form of that sort was taken, which needn't be the lowest in the cell. Where hops were searched, it then settled, step by step, into any lower minimum that it reaches with its charge kept, either over less than 0.2 eV or, if that minimum is no hop away, by a way no higher than its lowest hop. The film wasn't annealed about it. Only the ion Cl⁻ was searched, between the film's atoms or in the place of an O that it pushes out. The first starts lay within about 3.5 Å of the chosen O, and were followed wherever they relaxed to. A hop moves the defect by over 1.5 Å, or changes which anions are bonded to each other. It keeps its charge all the way, and in r²SCAN has a barrier back of at least 0.15 eV. Ways on which the charge leaves for a band weren't aimed at, and don't count. A move of under 2.5 Å counts only if the ion both loses a metal and gains one. Changing places with an O was hardly searched. A hop may only cross the void that it's in, and leaving that can take several times as much, so the lowest doesn't show how mobile it is. A hop's barrier is r²SCAN's highest saddle over the start, with no zero-point energy or correction for images. Where it has several, those within 0.1 eV of that one were tested too, and some lower ones, as where its prefactor is large. Its rate adds the waiting time over any of them that lengthens the wait by a quarter or more in some method. An untested one may still be the slowest. A rate is along that one way, and counts no time in any minimum but the start. A hop's end may fall further. A single hop may be undone, so these aren't the activation energies of diffusion. Climbing-image nudged elastic bands (NEBs) ran towards the likeliest neighbouring minima. A saddle was sought at each hump, and any that converged was relaxed down both sides, until saddles, or NEBs with no hump, joined the two ends, or a few rounds had run. The lowest hops found are given, with each sort of end in turn. Rates are from harmonic transition-state theory with quantum modes and no thermal expansion, times Skodje and Truhlar's tunnelling factor for a parabolic barrier. A prefactor is one saddle's rate divided by exp(−barrier/kT), so it includes the zero-point energy, which the barrier leaves out. Every method's rate has r²SCAN's prefactor, in which any other mode within 15 cm⁻¹ of zero counts as 15. The modes are the whole cell's, at the lower cutoff. Structures and charges are r²SCAN's. A way that was still unjoined after a few rounds of NEBs was dropped, unless those put it under every joined hop, in which case more were run. In, Ga and Zn count as bonded to O, F or N within 2.65, 2.35 and 2.5 Å, and to Cl within 0.35 more. Two anions are bonded within 2.1 Å, or 2.3 with Cl. A metal's count of O leaves out an added O₂. Its bond to O is broken or made if it passes that length by 0.15 Å on both sides.", "film's_making": "The film is modelled by 8 cubic, periodic and stoichiometric cells of 180 atoms, with no surface and no hydrogen of their own. A learned potential cooled each from a melt, at 10 K/ps from 1,900 to 700 K, at no pressure. r²SCAN relaxed the cells to zero pressure, though a cube keeps a shear stress of about 1 GPa, and aged them: it put a vacancy (neutral, and +2) or a proton at each O, or a hydride beside each metal atom, relaxed, undid that and relaxed again, and kept any form that was over 0.04 eV lower with no O–O or metal–metal bond. A wider search can still find lower ones. A sputtered or ALD film isn't made so, and its structure may differ.", "known_errors": "At 14 sites of seven such defects in two compositions, r²SCAN's search was repeated with about twice the starts and paths. Two, of F and Cl in an O's place, found lower starts and hadn't ended. Of the others' 14 lowest barriers, eight stayed within 0.05 eV, and six fell, by 3 to 23%, so a lower hop is often missed. Converged again in cells four times as large, in r²SCAN at the lower cutoff, 13 barriers moved by 0.06 eV (root mean square; 4% of their mean), and one of them by about 20%. Another, which moves 26 atoms, didn't converge there. At the same structures, 94 r²SCAN barriers, none of them O₂'s, differed in VASP by 0.05 eV (root mean square; 4% of their mean), and the oxide ion's by 9%. Against the RPA at the same structures, 131 barriers of F, Cl, N₂ and the oxide ion differed by 8% in r²SCAN, 4% in HSE06, 5% in DD-PBE0 and 14% in HISS (root mean squares, over their mean of 1.3 eV). These defects' prefactors weren't tested, and nor was the harmonic approximation.", "lab_check": "We know of no measured barrier or rate that is surely this defect's, so these values are unchecked.", "cell": {"atoms": "In36 Ga36 O108", "side_Å": 13.31, "film's_density_g/cm³": 6.02}, "site": "cell 4, site 131, an O that was chosen at random, apart from its cell's others", "charges": [{"charge": "−1", "start": {"it_is": "a chloride ion", "its_anions": [{"atom": "Cl", "its_metals_(and_how_many_O_each_has)": "In at 2.63 Å (5 O), In at 2.67 Å (5 O), Ga at 2.70 Å (5 O)", "Bader_charge_e": -0.7}]}, "search": "21 relaxations at neighbouring places, 38 NEBs and 16 saddles, some of which may be the same", "hops": [{"hop": "Cl moves to another place", "its_move_Å": 2.27, "its_metals": {"kept": "Ga", "lost": "In2", "gained": "In2"}, "saddles_on_the_way": 4, "film's_change": {"furthest_move": "O by 2.87 Å", "move_over_0.5_Å": "5 O, 1 Cl and 1 In", "bonds_broken": "5 In–O and 1 Ga–O", "bonds_made": "6 In–O and 2 Ga–O"}, "saddle": {"its_unstable_mode_moves_most": "O", "its_anions": [{"atom": "Cl", "its_metals_(and_how_many_O_each_has)": "In at 2.54 Å (5 O), In at 2.84 Å (5 O)", "Bader_charge_e": -0.71}], "moving_O's_metals": "Ga at 1.83 Å (5 O), In at 2.03 Å (5 O)", "atoms_within_3.5_Å_of_the_moving_O_xyz": "O 0.00 0.00 0.00; Ga 0.68 0.95 1.41; In -1.64 0.45 -1.11; O 0.34 -0.29 2.76; O 2.51 0.61 1.20; Ga -0.72 -1.67 2.25; Cl -0.31 2.88 -0.48; O -0.74 0.02 -2.91; O 1.75 -2.33 -1.04; O -0.21 -2.93 1.05; O -0.76 2.03 2.29; In 3.15 -0.70 -0.25; In 1.13 0.80 -3.01; O -3.04 1.48 0.10", "imaginary_wavenumber_cm⁻¹": 113}, "end": {"it_is": "a chloride ion", "its_anions": [{"atom": "Cl", "its_metals_(and_how_many_O_each_has)": "In at 2.40 Å (4 O), Ga at 2.48 Å (5 O), In at 2.69 Å (6 O)", "Bader_charge_e": -0.65}]}, "end_over_the_start_eV": {"r²SCAN": 1.88, "HSE06": 1.97, "DD-PBE0": 2.01, "HISS": 2.2, "HSE06, relaxed": 1.96}, "barrier_eV": {"r²SCAN": 2.55, "HSE06": 2.61, "DD-PBE0": 2.63, "HISS": 2.78, "HSE06, relaxed": 2.59}, "barrier's_range_across_methods": {"eV": 0.23, "percent_of_their_mean": 9}, "zero-point_change_eV": 0.0, "rates": {"100 °C": {"prefactor_THz": 36.0, "log10_of_the_rate_per_second": {"r²SCAN": -20.9, "HSE06": -21.7, "DD-PBE0": -22.0, "HISS": -23.9, "HSE06, relaxed": -21.4}, "range_in_decades": 3.1}, "250 °C": {"prefactor_THz": 38.0, "log10_of_the_rate_per_second": {"r²SCAN": -11.0, "HSE06": -11.6, "DD-PBE0": -11.8, "HISS": -13.2, "HSE06, relaxed": -11.4}, "range_in_decades": 2.2}, "400 °C": {"prefactor_THz": 39.0, "log10_of_the_rate_per_second": {"r²SCAN": -5.5, "HSE06": -5.9, "DD-PBE0": -6.1, "HISS": -7.2, "HSE06, relaxed": -5.8}, "range_in_decades": 1.7}}}, {"hop": "Cl moves to another place", "its_move_Å": 2.32, "its_metals": {"kept": "Ga", "lost": "In2", "gained": "InGa"}, "saddles_on_the_way": 3, "at_the_highest": "a rearrangement on the way", "film's_change": {"furthest_move": "O by 3.28 Å", "move_over_0.5_Å": "8 O, 1 Cl and 1 In", "bonds_broken": "5 In–O and 1 Ga–O", "bonds_made": "4 In–O and 1 Ga–O"}, "saddle": {"its_unstable_mode_moves_most": "In", "its_anions": [{"atom": "Cl", "its_metals_(and_how_many_O_each_has)": "Ga at 2.45 Å (5 O), Ga at 2.51 Å (4 O), In at 2.58 Å (5 O)", "Bader_charge_e": -0.68}], "moving_O's_metals": "In at 2.08 Å (5 O), In at 2.18 Å (6 O), Ga at 2.27 Å (5 O)", "atoms_within_3.5_Å_of_the_moving_O_xyz": "O 0.00 0.00 0.00; In 0.43 1.95 0.57; In 0.63 -0.85 -1.90; Ga -2.03 -1.00 -0.10; O -1.21 -1.89 -1.45; In 1.61 -1.87 1.17; O 2.78 -0.52 0.13; O 0.06 1.09 2.66; O -2.78 0.74 -0.33; O -2.01 -1.64 1.64; O 1.28 -2.77 -0.67; O -0.62 0.32 -3.21; O -0.70 2.78 -1.73; O 2.24 0.33 -2.58; O 2.04 2.75 -0.51; In -2.20 1.39 -2.29", "imaginary_wavenumber_cm⁻¹": 77}, "end": {"it_is": "a chloride ion", "its_anions": [{"atom": "Cl", "its_metals_(and_how_many_O_each_has)": "Ga at 2.44 Å (5 O), In at 2.48 Å (5 O), Ga at 2.53 Å (4 O)", "Bader_charge_e": -0.67}]}, "end_over_the_start_eV": {"r²SCAN": 2.59, "HSE06": 2.61, "DD-PBE0": 2.64, "HISS": 2.85, "HSE06, relaxed": 2.58}, "barrier_eV": {"r²SCAN": 2.75, "HSE06": 2.82, "DD-PBE0": 2.87, "HISS": 3.13, "HSE06, relaxed": 2.79}, "barrier's_range_across_methods": {"eV": 0.39, "percent_of_their_mean": 13}, "zero-point_change_eV": -0.05, "rates": {"100 °C": {"prefactor_THz": 150.0, "log10_of_the_rate_per_second": {"r²SCAN": -22.9, "HSE06": -23.9, "DD-PBE0": -24.6, "HISS": -28.1, "HSE06, relaxed": -23.6}, "range_in_decades": 5.2}, "250 °C": {"prefactor_THz": 120.0, "log10_of_the_rate_per_second": {"r²SCAN": -12.4, "HSE06": -13.1, "DD-PBE0": -13.6, "HISS": -16.1, "HSE06, relaxed": -12.8}, "range_in_decades": 3.7}, "400 °C": {"prefactor_THz": 110.0, "log10_of_the_rate_per_second": {"r²SCAN": -6.5, "HSE06": -7.1, "DD-PBE0": -7.4, "HISS": -9.4, "HSE06, relaxed": -6.9}, "range_in_decades": 2.9}}}], "barriers_of_the_other_hops_that_were_found,_in_r²SCAN_at_the_lower_cutoff_eV": [2.96]}], "note_on_the_runs": "A run of rough relaxations has up to four, with the time of all and the steps of the longest.", "run_times": ["rough r²SCAN relaxations of a search, in our DFT code, 6 runs (181 atoms): 464 to 2,175 s each on 4 vCPUs (AMD EPYC, Intel Xeon).", "rough r²SCAN bands, with their saddles and descents, in our DFT code, 38 runs (181 atoms): 549 to 6,671 s each on 4 vCPUs (AMD EPYC, AMD EPYC 9755, Intel Xeon).", "r²SCAN saddle search and single point, in our DFT code, 2 runs (181 atoms): 285 to 842 s each on 8 vCPUs (AMD EPYC, Intel Xeon).", "single points in HSE06, DD-PBE0, HISS, with the search for lower states, in our DFT code, 4 runs (181 atoms): 41 to 52 s each on one H100.", "HSE06 saddle search and single point, in our DFT code, 2 runs (181 atoms): 36 to 38 s each on one H100.", "r²SCAN relaxation and single point, in our DFT code, 2 runs (181 atoms): 235 to 249 s each on 8 vCPUs (AMD EPYC).", "HSE06 relaxation and single point, in our DFT code, 2 runs (181 atoms): 23 to 26 s each on one H100.", "the whole cell's rough r²SCAN force constants, by finite differences, in our DFT code, 3 runs (181 atoms): 199 to 238 s each on one H100."]}